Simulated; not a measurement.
{"material": "P6₃/mcm Zr₅Ge₃(10-10) on P-3m1 Cs₂PtC₂(10-10)", "family": "metals on semiconductors and insulators", "design": {"substrate": "Cs2PtC2", "film": "Zr5Ge3", "fit": 1}, "method": "One abrupt interface between two stoichiometric slabs in vacuum, at 0 K, with the film strained to the substrate. Indices are on the axes of each space group's standard setting. Each crystal was relaxed beforehand in r²SCAN+rVV10 in VASP. The learned potential PET-MAD ranked its faces and endings, and with D3 chose the arrangement, and but for magnetic metals and some other magnets set the film's thinning and inner displacements and each slab's far face, which DFT holds as they are. r²SCAN+rVV10 in our DFT code (PAW, 480 eV, dipole correction) relaxed up to 6 Å on each side of the interface, and the same atoms of each slab alone, for up to three pairs of endings. The values are those of the pair with the highest work of separation less the cost of its two cuts, which is the potential's less what the bare slabs gain in DFT. Band edges are those of the unstrained bulk crystals in HSE06, plus any spin–orbit shift from r²SCAN in VASP, lined up by the atoms' potentials in each slab's middle, and followed to the interface along any field there.", "check_against_measurements": {"summary": "The barriers were compared with published measurements on 249 pairs, whatever face was measured and with a pair's two barriers related by its measured gap, and were 0.45 eV off for electrons and 0.53 for holes (root mean square), with the largest misses on wide gaps. Their differences between two substrates under one metal beat predicting none, though for electrons only narrowly without the gaps of over 5 eV, but those between two metals on one substrate didn't: they were 0.44 eV off against 0.38, though 70% of those measured at 0.2 eV or more had the right sign. The works were compared with those of 62 pairs, mostly from liquid drops on ceramics or glass and then raised by 28% (the median by which the solid metals' calculated surface energies exceed their liquids' measured surface tensions), and were 0.76 J/m² too high on average, most of all on nitrides, SiC and diamond, and their differences were worse than predicting none (1.04 against 0.54 J/m²). The dipole is unchecked. Where two metals' barriers were calculated to differ by 0.65 eV or more, the measured difference was typically a third of that, so a ranking of metals is the calculation's, and may not hold in real contacts. The 25 electron barriers that were calculated at 0.6 eV or less, with 1.5 eV or more for holes, were 0.5 eV too low on average. About a fifth of the library was added after this comparison: most of its magnets, ordered alloys and semimetals, every crystal of over 24 atoms, and those with Pr, Nd or a noble gas. Eleven electron barriers with those metals, seven of them Cr's, were then 0.77 eV off, or 0.43 without Cr on BN, which was 2.2 eV too low. Three more were stopped unfinished.", "properties": {"electron barrier": {"bar": "missed, with an error in a change of substrate of 0.63 eV, against a bar of 0.40 and 1.31 for predicting no change", "least_change_taken_as_resolved": "0.65 eV"}, "hole barrier": {"bar": "missed, with an error in a change of substrate of 0.80 eV, against a bar of 0.40 and 1.71 for predicting no change", "least_change_taken_as_resolved": "0.8 eV"}}, "failed": {"a barrier's change between two metals on one substrate": "an error of 0.44 eV, against a bar of 0.40 and 0.38 for predicting no change", "work of separation": "an error in a change of 1.04 J/m², against a bar of 0.45 and 0.54 for predicting no change"}}, "known_limit": "Against measurements of liquid metals on crystals with a gap, this method's works of separation did worse than predicting no change. They are those of ideal, clean faces, and can be many times the measured ones, above all on diamond, SiC and nitrides.", "warnings": ["Nothing tests how far the two crystals would react in time, or whether this interface could be grown. Other faces, endings or oxygen contents can give very different values."], "caution": "Some of these results are doubtful; see the notes after them.", "substrate": {"formula": "Cs2PtC2", "space_group": "P-3m1", "lattice_lengths_A": [5.638, 5.638, 5.199], "face": "(10-10)", "cells_in_the_ending": 1, "outer_planes_before_relaxing": "Cs, PtC₂ at 1.6 Å", "on_the_relaxed_bare_face": "each element's outermost atom lies at a depth of 0.0 Å for Cs, 1.5 Å for C and 1.5 Å for Pt", "hse06_gap_eV": 1.51, "r2scan_rvv10_gap_without_spin_orbit_coupling_eV": 1.31, "spin_orbit_coupling_included": true, "bare_ionisation_energy_eV": 1.82, "bare_electron_affinity_eV": 0.3}, "film": {"formula": "Zr5Ge3", "space_group": "P6_3/mcm", "lattice_lengths_A": [8.062, 8.062, 5.594], "face": "(10-10)", "cells_in_the_ending": 1, "outer_planes_before_relaxing": "Ge₂, Zr₂ at 0.4 Å, Zr₂ at 0.9 Å, Zr₂Ge₂ at 2.7 Å", "on_the_relaxed_bare_face": "each element's outermost atom lies at a depth of 0.0 Å for Ge and 0.4 Å for Zr", "note": "The lattice lengths are the unstrained crystal's, and the bare levels the strained film's.", "bare_work_function_eV": 4.4}, "fit": "2 cells of Zr₅Ge₃(10-10) on 3 of Cs₂PtC₂(10-10), with [0001] along [1-210], in 87.9 Å² and 139 atoms; the film is strained by +0.8% and −3.3% in the plane and +1.4% along its normal", "values": {"electron_barrier_eV": 1.48, "hole_barrier_eV": 0.04, "work_of_separation_J_per_m2": 0.37, "shortest_distance_across_A": 3.7, "interface_dipole_eV": 2.62}, "standard_errors": {"electron_barrier_eV": 0.2, "hole_barrier_eV": 0.2, "interface_dipole_eV": 0.2}, "definitions": {"electron_barrier_eV": "The substrate's conduction edge less the Fermi level.", "hole_barrier_eV": "The Fermi level less the substrate's valence edge.", "work_of_separation_J_per_m2": "The energy to part the interface into two relaxed slabs, with the film still strained.", "shortest_distance_across_A": "The shortest distance between an atom of the substrate and one of the film.", "interface_dipole_eV": "How far joining raises the film's levels against the substrate's, from where a common vacuum level puts them.", "standard_errors": "Rough allowances for tied endings, a field in a slab, charge in r²SCAN's bands or a semimetal's gap on the k-mesh. They aren't statistical, and leave out the method's own error."}, "search": ["the learned potential PET-MAD, with D3's dispersion, relaxed 30 placings of 3 pairs of endings, and has a work of separation of 0.46 J/m² for this one", "Cs₂PtC₂ ends, before relaxing and in one cell of its face, in Cs, PtC₂ at 1.6 Å", "Zr₅Ge₃ ends, before relaxing and in one cell of its face, in Ge₂, Zr₂ at 0.4 Å, Zr₂ at 0.9 Å, Zr₂Ge₂ at 2.7 Å"], "other_endings": ["in the same DFT with Zr₅Ge₃ ending in Zr₂, Zr₂ at 0.6 Å, Ge₂ at 0.9 Å, Ge₂ at 2.5 Å, which ranks 0.13 J/m² behind: electron barrier 1.43 eV, hole barrier 0.08 eV, dipole +1.90 eV and work of separation 0.31 J/m², with a bare work function of 3.64 eV for Zr₅Ge₃ and Zr–Cs nearest across (its joined cell's furthest atom, of Cs, moved 0.51 Å; less sure, for charge in r²SCAN's own bands)", "in the same DFT with Zr₅Ge₃ ending in Zr₂Ge₂, Zr₂ at 1.8 Å, Zr₂ at 2.3 Å, Ge₂ at 2.7 Å, which ranks 0.19 J/m² behind: electron barrier 1.46 eV, hole barrier 0.06 eV, dipole +1.92 eV and work of separation 0.29 J/m², with a bare work function of 3.68 eV for Zr₅Ge₃ and Ge–Cs nearest across (its joined cell's furthest atom, of Cs, moved 0.24 Å; less sure, for charge in r²SCAN's own bands)"], "bonding": "shortest distance across 3.70 Å (Ge–Cs, the film's atom first); contacts within 1.17 times their covalent radii and 0.7 Å of both atoms' shortest: Ge–Cs 4.5 per nm² at 3.70–4.25 Å, Zr–Cs 3.4 per nm² at 3.91–4.36 Å", "structure": {"cell_A": [[0.0, 5.638, 0.0], [-15.596, 0.0, 0.0], [0.0, 0.0, 51.84]], "symbols": "Cs Pt C C Cs Cs Pt C C Cs Cs Pt C C Cs Cs Pt C C Cs Cs Pt C C Cs Cs Pt C C Cs Cs Pt C C Cs Cs Pt C C Cs Cs Pt C C Cs Cs Pt C C Cs Cs Pt C C Cs Cs Pt C C Cs Cs Pt C C Cs Cs Pt C C Cs Cs Pt C C Cs Ge Ge Zr Zr Zr Zr Zr Zr Ge Ge Zr Zr Zr Zr Ge Ge Ge Ge Zr Zr Zr Zr Zr Zr Ge Ge Zr Zr Zr Zr Ge Ge Ge Ge Zr Zr Zr Zr Zr Zr Ge Ge Zr Zr Zr Zr Ge Ge Ge Ge Zr Zr Zr Zr Zr Zr Ge Ge Zr Zr Zr Zr Ge Ge", "substrate_atoms": 75, "positions_from_the_learned_potential_A": [[-6.79, 2.84, 6.57], [-10.11, 0.01, 8.13], [-6.88, 0.01, 8.16], [-8.14, 0.01, 8.14], [-8.97, 2.82, 9.81], [-6.64, 5.64, 11.38], [-10.4, 2.82, 13.01], [-7.16, 2.82, 13.01], [-8.43, 2.82, 13.01], [-8.96, 0.0, 14.64], [-6.64, 2.82, 16.26], [-10.4, 0.0, 17.89], [-7.16, 0.0, 17.89], [-8.43, 0.0, 17.89], [-8.96, 2.82, 19.52], [-6.64, 5.64, 21.15], [-10.4, 2.82, 22.77], [-7.16, 2.82, 22.77], [-8.43, 2.82, 22.77], [-8.99, 5.6, 24.41], [-6.73, 2.68, 26.08], [-10.43, 5.51, 27.59], [-7.2, 5.44, 27.58], [-8.47, 5.42, 27.58], [-8.89, 2.46, 29.53], [-1.59, 2.84, 6.57], [-4.91, 0.01, 8.13], [-1.68, 0.01, 8.16], [-2.94, 0.01, 8.14], [-3.77, 2.82, 9.81], [-1.44, 5.64, 11.38], [-5.2, 2.82, 13.01], [-1.96, 2.82, 13.01], [-3.23, 2.82, 13.01], [-3.76, 0.0, 14.64], [-1.44, 2.82, 16.26], [-5.2, 0.0, 17.89], [-1.96, 0.0, 17.89], [-3.23, 0.0, 17.89], [-3.76, 2.82, 19.52], [-1.44, 5.64, 21.15], [-5.2, 2.82, 22.77], [-1.96, 2.82, 22.77], [-3.23, 2.82, 22.77], [-3.78, 0.02, 24.39], [-1.5, 2.94, 26.06], [-5.23, 5.51, 27.55], [-2.0, 0.13, 27.57], [-3.26, 0.02, 27.56], [-3.91, 2.77, 29.41], [-11.99, 2.84, 6.57], [-15.31, 0.01, 8.13], [-12.07, 0.01, 8.16], [-13.34, 0.01, 8.14], [-14.16, 2.82, 9.81], [-11.84, 5.64, 11.38], [0.0, 2.82, 13.01], [-12.36, 2.82, 13.01], [-13.63, 2.82, 13.01], [-14.16, 0.0, 14.64], [-11.84, 2.82, 16.26], [0.0, 0.0, 17.89], [-12.36, 0.0, 17.89], [-13.63, 0.0, 17.89], [-14.16, 2.82, 19.52], [-11.84, 5.64, 21.15], [0.0, 2.82, 22.77], [-12.36, 2.82, 22.77], [-13.63, 2.82, 22.77], [-14.14, 5.63, 24.41], [-11.93, 2.8, 26.15], [-0.03, 0.2, 27.55], [-12.4, 0.02, 27.64], [-13.66, 0.14, 27.6], [-14.51, 3.15, 29.51], [-2.39, 1.43, 45.27], [-5.46, 4.25, 45.27], [-0.02, 2.83, 44.9], [-0.03, 0.01, 44.9], [-2.93, 4.24, 44.41], [-4.92, 1.43, 44.4], [-2.08, 1.42, 42.52], [-5.78, 4.24, 42.52], [-6.97, 1.42, 42.57], [-0.88, 4.24, 42.57], [-4.93, 1.42, 40.74], [-2.92, 4.24, 40.74], [-7.82, 2.83, 40.21], [-7.82, 0.01, 40.21], [-5.43, 4.24, 39.8], [-2.42, 1.42, 39.8], [-6.32, 1.42, 38.23], [-1.53, 4.24, 38.23], [-3.92, 2.83, 37.81], [-3.92, 0.01, 37.81], [-6.82, 4.24, 37.29], [-1.03, 1.42, 37.29], [-5.99, 1.42, 35.5], [-1.86, 4.24, 35.49], [-3.06, 1.4, 35.46], [-4.79, 4.26, 35.46], [-1.03, 1.4, 33.6], [-6.81, 4.26, 33.6], [-3.92, 2.83, 33.21], [-3.93, 0.01, 33.13], [-1.56, 4.2, 32.65], [-6.29, 1.47, 32.67], [-10.19, 1.43, 45.27], [-13.26, 4.25, 45.27], [-7.82, 2.83, 44.9], [-7.83, 0.01, 44.9], [-10.73, 4.24, 44.41], [-12.72, 1.43, 44.4], [-9.87, 1.42, 42.52], [-13.58, 4.24, 42.52], [-14.77, 1.42, 42.57], [-8.68, 4.24, 42.57], [-12.73, 1.42, 40.74], [-10.72, 4.24, 40.74], [-0.02, 2.83, 40.21], [-0.03, 0.01, 40.21], [-13.23, 4.24, 39.8], [-10.22, 1.42, 39.8], [-14.11, 1.42, 38.23], [-9.33, 4.24, 38.23], [-11.72, 2.83, 37.81], [-11.72, 0.01, 37.81], [-14.61, 4.24, 37.29], [-8.84, 1.42, 37.29], [-13.79, 1.42, 35.51], [-9.66, 4.24, 35.51], [-10.87, 1.41, 35.46], [-12.58, 4.25, 35.45], [-8.8, 1.43, 33.66], [-14.64, 4.23, 33.64], [-11.72, 2.83, 33.16], [-11.72, 0.01, 33.12], [-9.35, 4.27, 32.72], [-14.09, 1.4, 32.72]], "relaxed_positions_A": [[-6.79, 2.84, 6.57], [-10.11, 0.01, 8.13], [-6.88, 0.01, 8.16], [-8.14, 0.01, 8.14], [-8.97, 2.82, 9.81], [-6.64, 5.64, 11.38], [-10.4, 2.82, 13.01], [-7.16, 2.82, 13.01], [-8.43, 2.82, 13.01], [-8.96, 0.0, 14.64], [-6.64, 2.82, 16.26], [-10.4, 0.0, 17.89], [-7.16, 0.0, 17.89], [-8.43, 0.0, 17.89], [-8.96, 2.82, 19.52], [-6.64, 5.64, 21.15], [-10.4, 2.82, 22.77], [-7.16, 2.82, 22.77], [-8.43, 2.82, 22.77], [-9.01, 5.62, 24.4], [-6.69, 2.74, 26.02], [-10.46, 5.56, 27.65], [-7.23, 5.51, 27.63], [-8.5, 5.5, 27.62], [-8.71, 2.62, 29.44], [-1.59, 2.84, 6.57], [-4.91, 0.01, 8.13], [-1.68, 0.01, 8.16], [-2.94, 0.01, 8.14], [-3.77, 2.82, 9.81], [-1.44, 5.64, 11.38], [-5.2, 2.82, 13.01], [-1.96, 2.82, 13.01], [-3.23, 2.82, 13.01], [-3.76, 0.0, 14.64], [-1.44, 2.82, 16.26], [-5.2, 0.0, 17.89], [-1.96, 0.0, 17.89], [-3.23, 0.0, 17.89], [-3.76, 2.82, 19.52], [-1.44, 5.64, 21.15], [-5.2, 2.82, 22.77], [-1.96, 2.82, 22.77], [-3.23, 2.82, 22.77], [-3.78, 0.01, 24.38], [-1.47, 2.9, 26.01], [-5.26, 5.57, 27.6], [-2.03, 0.08, 27.61], [-3.3, 0.01, 27.6], [-3.75, 2.78, 29.34], [-11.99, 2.84, 6.57], [-15.31, 0.01, 8.13], [-12.07, 0.01, 8.16], [-13.34, 0.01, 8.14], [-14.16, 2.82, 9.81], [-11.84, 5.64, 11.38], [0.0, 2.82, 13.01], [-12.36, 2.82, 13.01], [-13.63, 2.82, 13.01], [-14.16, 0.0, 14.64], [-11.84, 2.82, 16.26], [0.0, 0.0, 17.89], [-12.36, 0.0, 17.89], [-13.63, 0.0, 17.89], [-14.16, 2.82, 19.52], [-11.84, 5.64, 21.15], [0.0, 2.82, 22.77], [-12.36, 2.82, 22.77], [-13.63, 2.82, 22.77], [-14.14, 5.64, 24.39], [-11.89, 2.8, 26.11], [-0.06, 0.13, 27.59], [-12.42, 0.02, 27.67], [-13.69, 0.11, 27.63], [-14.39, 3.04, 29.44], [-2.4, 1.42, 45.27], [-5.46, 4.24, 45.28], [-0.02, 2.83, 44.9], [-0.03, 0.01, 44.9], [-2.93, 4.24, 44.41], [-4.92, 1.42, 44.41], [-2.08, 1.42, 42.52], [-5.78, 4.23, 42.52], [-6.97, 1.42, 42.57], [-0.88, 4.24, 42.57], [-4.93, 1.41, 40.75], [-2.92, 4.24, 40.75], [-7.82, 2.83, 40.22], [-7.82, 0.01, 40.22], [-5.43, 4.24, 39.8], [-2.42, 1.42, 39.8], [-6.32, 1.42, 38.23], [-1.53, 4.24, 38.23], [-3.92, 2.83, 37.82], [-3.92, 0.01, 37.82], [-6.82, 4.24, 37.31], [-1.03, 1.42, 37.31], [-5.95, 1.42, 35.5], [-1.9, 4.24, 35.49], [-3.04, 1.4, 35.48], [-4.81, 4.26, 35.48], [-1.04, 1.42, 33.57], [-6.81, 4.24, 33.59], [-3.93, 2.83, 33.24], [-3.93, 0.01, 33.16], [-1.58, 4.22, 32.7], [-6.28, 1.44, 32.7], [-10.19, 1.42, 45.27], [-13.26, 4.24, 45.28], [-7.82, 2.83, 44.9], [-7.83, 0.01, 44.9], [-10.73, 4.24, 44.41], [-12.72, 1.42, 44.41], [-9.88, 1.42, 42.52], [-13.58, 4.23, 42.52], [-14.77, 1.42, 42.57], [-8.68, 4.24, 42.57], [-12.73, 1.41, 40.75], [-10.72, 4.24, 40.75], [-0.03, 2.83, 40.22], [-0.03, 0.01, 40.22], [-13.23, 4.24, 39.8], [-10.22, 1.42, 39.8], [-14.11, 1.42, 38.23], [-9.33, 4.24, 38.23], [-11.72, 2.83, 37.82], [-11.72, 0.01, 37.82], [-14.61, 4.24, 37.31], [-8.83, 1.42, 37.31], [-13.75, 1.41, 35.51], [-9.7, 4.24, 35.5], [-10.85, 1.41, 35.48], [-12.6, 4.24, 35.48], [-8.82, 1.43, 33.63], [-14.62, 4.22, 33.63], [-11.72, 2.82, 33.21], [-11.73, 0.0, 33.17], [-9.37, 4.25, 32.74], [-14.08, 1.4, 32.75]], "largest_force_eV_per_A": 0.073}, "notes_on_the_results": {"warnings": ["The Fermi level has reached r²SCAN's own valence band, whose carriers hold it back, so the barriers are less sure. The edges are read just behind the relaxed atoms."]}, "run_times": ["structure search with the learned potential PET-MAD and D3 (139 atoms): 266 s on 16 vCPUs (AMD EPYC).", "r²SCAN+rVV10 potentials and edges of a bulk crystal in our DFT code (5 atoms): 6 s on 16 vCPUs (AMD EPYC).", "HSE06 band edges of a bulk crystal in our DFT code (5 atoms): 8 s on 16 vCPUs (AMD EPYC).", "r²SCAN+rVV10 relaxation of a slab in our DFT code, 7 runs (64 to 139 atoms): 106 to 2,150 s each on 16 vCPUs (AMD EPYC, Intel Xeon).", "r²SCAN+rVV10 single point of a slab in our DFT code, 7 runs (64 to 139 atoms): 62 to 438 s each on 16 vCPUs (AMD EPYC, Intel Xeon)."]}